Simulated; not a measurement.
{"formula": "NaBr11", "space_group": "P-1", "property": "band gap", "method": {"name": "HSE06, without phonons or spin–orbit coupling, but for the values that name the coupling", "program": "dft", "known_error": "In our tests on 150 semiconductors to which it gave 1 to 4 eV, HSE06 missed the measured gap by 0.3 eV on average, and was up to about 1 eV too narrow in ionic ones."}, "notes": ["HSE06's band edges were sought on its k-mesh, at points where the ground state's bands lie at or near their edges, and where its own levels pointed to a narrower gap. So a place that symmetry doesn't fix is usually taken from those bands, and is only rough.", "Coordinates of k are in the reciprocal axes of the conventional cell."], "structure": {"cell": {"a": 6.993, "b": 7.003, "c": 8.521, "alpha": 72.12, "beta": 74.46, "gamma": 78.12}, "sites": [["Na", "1a", 0, 0, 0], ["Br", "1h", 0.5, 0.5, 0.5], ["Br", "2i", 0.0432, 0.7527, 0.3322], ["Br", "2i", 0.0706, 0.6298, 0.8822], ["Br", "2i", 0.2446, 0.9814, 0.6055], ["Br", "2i", 0.3499, 0.487, 0.2632], ["Br", "2i", 0.4409, 0.9963, 0.8824]], "relaxed_in": "r²SCAN+rVV10", "starting_structure": "a guess, made by putting other elements into another crystal's structure, and relaxing or resizing it with learned potentials"}, "values": {"band_gap_eV": 2.62, "gap_type": "indirect", "valence_top_at": "zone-boundary point k = (0, 0, 0.5)", "conduction_bottom_at": "near k = (−0.38, 0.13, 0.31)", "least_direct_gap_eV": 2.76, "least_direct_gap_at": "near k = (−0.37, 0.15, 0.32)", "band_gap_with_spin_orbit_eV": 2.59}, "ground_state": {"method": "r²SCAN+rVV10", "program": "dft", "energy_above_hull_meV_per_atom": 8, "band_gap_eV": 1.82, "magnetic_order": "none"}, "notes_on_the_results": {"notes": ["The gap with spin–orbit coupling is HSE06's, less the 0.03 eV that the coupling takes from the gap in r²SCAN on this structure.", "The remaining notes are on the crystal's structure and ground state.", "The crystal's relaxation began in space group P1 with 12 atoms in the primitive cell, and ended within 0.03 Å of the higher symmetry of space group P-1."]}, "run_times": {"this_property": ["HSE06 single point with band energies (12 atoms, 32 k-points, bands at 7 k-points): 26 s on 32 vCPUs (AMD EPYC).", "r²SCAN single point (12 atoms, 32 k-points): 11 s on 4 vCPUs (AMD EPYC).", "r²SCAN single point (12 atoms, 120 k-points): 12 s on 16 vCPUs (AMD EPYC).", "r²SCAN single point with band energies, 2 runs (12 atoms, 32 k-points): 9 s (bands at 32 k-points) and 13 s (bands at 105 k-points) on 16 vCPUs (AMD EPYC).", "r²SCAN single point with band energies (12 atoms, 32 k-points, bands at 15 k-points): 15 s on 4 vCPUs (AMD EPYC).", "r²SCAN+SOC single point with band energies (12 atoms, 32 k-points, with a search for the band edges over many further k-points): 27 s on 16 vCPUs (AMD EPYC).", "Together these used 32 vCPU-minutes.", "Of these, the runs added for a study of the band edges with spin–orbit coupling (methods run: r²SCAN, r²SCAN+SOC) used 18 vCPU-minutes.", "A calculation may also rest on runs that weren't added for it."]}}